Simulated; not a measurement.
{"formula": "Cu6WSiS8", "space_group": "P6_3mc", "property": "orbital make-up of the electronic states", "method": {"name": "r²SCAN, with Löwdin's projections of the states", "program": "our DFT code", "known_error": "In our tests on 61 crystals, our DFT code and VASP agreed within 0.05 eV on a centre and 1 point on a share nine times in ten, but another choice of orbitals often changes a share by 10 to 60% of itself, and typically moves a centre by 0.1 eV, or by 0.3 for an early metal's d and 0.7 for a metal's p."}, "notes": ["Our DFT code projects the states on free atoms' orbitals, made orthogonal by Löwdin's method, and our own script averages over energy, so counts and shares are approximate.", "A shell's centre is the mean energy of the middle 80% of its filled states, over all its element's atoms, and its marks are the means around their 10% and 90% points. Its count includes its share of the bonds, so a formally empty shell has one too.", "Energies are from the valence-band top, and states are counted down to −12 eV, or −17 for W 5d, Si 3p and S 3p. A shell may have gaps between its marks, so its centre is a mean and needn't be a level. Weight in a distant band can pull a mark far out, and the centre too.", "The shares of the highest filled and the lowest empty state are means over any states that are degenerate with them. Those within 0.3 eV can differ, since a flatter band nearby can outweigh that state.", "The rest of the states lies in shells that aren't named, such as most elements' outer s, or in no orbital, as between the atoms. Most metals' empty p shells aren't projected on, so their neighbours' counts and shares take in part of that weight.", "These states are calculated without spin–orbit coupling, which would split W 5d.", "The remaining notes are on the crystal's structure and ground state.", "r²SCAN puts Cu's and Ag's filled d levels too high, so such a compound's gap is typically 0.6 to 1.1 eV too narrow, and can close."], "structure": {"cell": {"a": 7.459, "c": 12.28}, "sites": [["Cu", "6c", 0.1599, 0.8401, 0], ["Cu", "6c", 0.4962, 0.5038, 0.2494], ["W", "2b", "1/3", "2/3", 0.8773], ["Si", "2a", 0, 0, 0.246], ["S", "2a", 0, 0, 0.4205], ["S", "2b", "1/3", "2/3", 0.6939], ["S", "6c", 0.1581, 0.8419, 0.1864], ["S", "6c", 0.4982, 0.5018, 0.9377]], "relaxed_in": "r²SCAN", "starting_structure": "a guess, made by putting other elements into another crystal's structure, and relaxing or resizing it with learned potentials"}, "values": {"filled_shells": {"Cu 3d": {"electrons_per_atom": 9.7, "centre_eV": -2.21, "lower_mark_eV": -4.2, "upper_mark_eV": -0.9}, "W 5d": {"electrons_per_atom": 4.9, "centre_eV": null, "lower_mark_eV": null, "upper_mark_eV": -1.5}, "Si 3p": {"electrons_per_atom": 2.2, "centre_eV": null, "lower_mark_eV": null, "upper_mark_eV": -2.6}, "S 3p": {"electrons_per_atom": 4.7, "centre_eV": -4.1, "lower_mark_eV": -6.2, "upper_mark_eV": -0.8}}, "shares_within_0.3_eV_of_the_valence_band_top_percent": {"Cu 3d": 48, "S 3p": 46, "W 5d": 2, "the rest": 4}, "shares_within_0.3_eV_of_the_conduction_band_bottom_percent": {"W 5d": 44, "S 3p": 33, "Cu 3d": 14, "Si 3p": 1, "the rest": 8}, "shares_of_the_highest_filled_state_percent": {"Cu 3d": 47, "S 3p": 46, "W 5d": 4, "the rest": 4}, "shares_of_the_lowest_empty_state_percent": {"W 5d": 45, "S 3p": 30, "Cu 3d": 15, "Si 3p": 1, "the rest": 8}}, "ground_state": {"method": "r²SCAN", "program": "our DFT code", "energy_above_hull_meV_per_atom": 0, "magnetic_order": "none"}, "notes_on_the_results": {"notes": ["Part of W 5d lies far down, among the s bands, which pull its lower mark down to −9.3 eV, and can pull its centre too, which comes out at −4.47 eV, so neither is given as a value.", "Part of Si 3p lies far down, among the s bands, which pull its lower mark down to −13.8 eV, and can pull its centre too, which comes out at −7.55 eV, so neither is given as a value."]}, "run_times": {"this_property": ["Our DFT code, r²SCAN single point with density of states (32 atoms, 48 k-points, 405-point k-mesh for the density of states): 89 s on 16 vCPUs (AMD EPYC)."]}}